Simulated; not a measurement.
{"formula": "BaSc2(P2O7)2", "space_group": "P-1", "property": "phonon spectrum", "method": {"name": "harmonic phonons by finite displacements in r²SCAN", "program": "The DFT code for the forces and phonopy 4.13 for the interpolation, with our own scripts for the force constants and sums", "known_error": "In our tests of r²SCAN on insulators without moments, the highest optical frequency at Γ, without any longitudinal shift, was typically 1.3% from the measured one (91 crystals) and the entropy at 298 K 1.2% (62), with nine in ten within about 6 and 4%, but one soft polar mode was 30% too low."}, "notes": ["The force constants are from frozen waves at 8 distinct wavevectors, on a superlattice that is at least 12 Å across.", "The LO–TO splitting is from Born charges and ε∞ found by perturbation theory with r²SCAN.", "The optical frequencies at Γ are without the shift of the longitudinal modes.", "The sums over the modes are given whether or not the crystal survives to each temperature, and leave out anharmonicity and thermal expansion.", "An instability between the calculated wavevectors could be missed, as could a weak one to a uniform strain.", "The Debye temperature is that of a Debye spectrum with the same mean frequency, and can lie far from the usual one, which rests on the sound waves.", "The dispersion's lines are in the reciprocal axes of the conventional cell, and run from Γ up to the wave that doubles the primitive cell. A point with * is interpolated, which is least sure for the lowest branches, and can make a real mode imaginary. At ζ = 0 the longitudinal modes have their shift for that direction.", "Wavevectors q are in the reciprocal axes of the conventional cell.", "The remaining notes are on the crystal's structure and ground state.", "The gap in r²SCAN is typically 20 to 30% too narrow, by our tests."], "values": {"has_imaginary_modes": false, "highest_frequency_cm-1": 1271, "optical_frequencies_at_gamma_cm-1": [58, 84, 92, 96, 109, 133, 145, 146, 159, 166, 181, 183, 193, 213, 222, 225, 233, 245, 287, 289, 293, 308, 314, 329, 336, 339, 356, 374, 384, 395, 426, 440, 496, 501, 504, 526, 547, 555, 568, 571, 580, 595, 623, 628, 762, 770, 932, 933, 1016, 1017, 1041, 1048, 1061, 1068, 1076, 1094, 1117, 1136, 1158, 1219], "highest_longitudinal_frequency_at_gamma_cm-1": 1271, "frequencies_at_zone_boundary_cm-1": {"q = (0, 0, 1/2)": [38, 51, 65, 75, 85, 90, 98, 104, 126, 135, 142, 159, 166, 172, 182, 207, 207, 223, 224, 231, 242, 290, 296, 304, 315, 321, 342, 344, 357, 366, 372, 388, 390, 430, 439, 502, 502, 508, 515, 548, 555, 579, 585, 590, 590, 619, 624, 767, 774, 940, 941, 1015, 1017, 1046, 1046, 1065, 1077, 1080, 1088, 1124, 1142, 1187, 1271], "q = (1/2, 1/2, 0)": [38, 58, 59, 75, 90, 106, 120, 140, 146, 147, 158, 175, 176, 194, 198, 200, 225, 244, 245, 253, 260, 290, 295, 300, 308, 315, 332, 336, 352, 368, 368, 374, 398, 428, 436, 496, 500, 506, 515, 556, 560, 575, 579, 582, 593, 632, 632, 770, 774, 934, 935, 1014, 1016, 1056, 1057, 1064, 1067, 1091, 1109, 1135, 1147, 1209, 1214], "q = (1/2, 0, 1/2)": [41, 61, 71, 94, 109, 112, 126, 134, 135, 148, 157, 176, 180, 184, 191, 205, 207, 214, 220, 242, 248, 262, 271, 294, 310, 340, 343, 346, 350, 364, 365, 375, 394, 435, 444, 497, 504, 508, 523, 552, 573, 578, 582, 585, 588, 623, 633, 761, 774, 933, 967, 1015, 1020, 1050, 1054, 1066, 1072, 1081, 1108, 1124, 1147, 1168, 1249], "q = (1/2, 1/2, 1/2)": [41, 58, 60, 70, 92, 99, 123, 146, 153, 160, 165, 173, 182, 187, 199, 204, 212, 234, 237, 252, 254, 277, 286, 288, 310, 342, 345, 350, 351, 371, 374, 378, 398, 428, 443, 496, 504, 508, 512, 540, 557, 578, 581, 582, 595, 624, 632, 765, 781, 938, 939, 1012, 1015, 1051, 1061, 1064, 1070, 1081, 1105, 1132, 1140, 1216, 1223], "q = (0, 1/2, 1/2)": [44, 76, 79, 85, 101, 103, 130, 136, 140, 148, 153, 161, 170, 179, 195, 197, 210, 212, 223, 244, 250, 285, 302, 306, 308, 320, 340, 345, 349, 376, 378, 382, 388, 434, 439, 488, 500, 506, 514, 545, 559, 576, 578, 593, 595, 621, 642, 768, 769, 933, 954, 1015, 1020, 1051, 1051, 1073, 1074, 1094, 1100, 1127, 1128, 1199, 1233], "q = (0, 1/2, 0)": [44, 65, 73, 82, 92, 102, 128, 132, 142, 153, 157, 168, 168, 176, 180, 202, 203, 224, 230, 260, 278, 283, 295, 295, 308, 314, 314, 336, 352, 367, 374, 383, 400, 430, 435, 498, 499, 511, 514, 544, 562, 568, 573, 588, 602, 629, 643, 764, 769, 939, 940, 1018, 1019, 1049, 1057, 1066, 1075, 1092, 1107, 1117, 1161, 1191, 1219], "q = (1/2, 0, 0)": [45, 67, 74, 89, 96, 101, 132, 134, 136, 146, 152, 172, 176, 185, 191, 198, 202, 216, 229, 249, 270, 282, 283, 293, 303, 310, 319, 338, 347, 365, 372, 374, 391, 433, 440, 501, 504, 512, 521, 553, 571, 575, 575, 591, 593, 632, 633, 761, 773, 939, 949, 1018, 1020, 1048, 1058, 1065, 1070, 1086, 1096, 1112, 1153, 1201, 1228]}, "dispersion_cm-1": {"(ζ, 0, 0)": {"ζ = 0": [0, 0, 0, 64, 84, 92, 96, 117, 133, 145, 150, 159, 166, 181, 183, 193, 214, 222, 225, 234, 245, 287, 292, 293, 310, 328, 329, 336, 340, 369, 374, 395, 404, 426, 441, 499, 504, 506, 526, 555, 568, 570, 575, 595, 597, 623, 628, 769, 770, 933, 952, 1017, 1018, 1048, 1051, 1064, 1068, 1094, 1094, 1117, 1158, 1201, 1220], "ζ = 1/4*": [40, 45, 59, 81, 84, 108, 113, 126, 140, 144, 146, 161, 169, 178, 185, 197, 209, 220, 228, 233, 255, 284, 289, 298, 311, 318, 327, 334, 344, 368, 370, 380, 403, 430, 441, 500, 505, 509, 524, 554, 565, 573, 575, 592, 598, 628, 631, 764, 773, 936, 951, 1017, 1019, 1048, 1054, 1065, 1069, 1090, 1095, 1115, 1156, 1201, 1224], "ζ = 1/2": [45, 67, 74, 89, 96, 101, 132, 134, 136, 146, 152, 172, 176, 185, 191, 198, 202, 216, 229, 249, 270, 282, 283, 293, 303, 310, 319, 338, 347, 365, 372, 374, 391, 433, 440, 501, 504, 512, 521, 553, 571, 575, 575, 591, 593, 632, 633, 761, 773, 939, 949, 1018, 1020, 1048, 1058, 1065, 1070, 1086, 1096, 1112, 1153, 1201, 1228]}, "(0, ζ, 0)": {"ζ = 0": [0, 0, 0, 58, 92, 94, 96, 115, 133, 145, 147, 159, 166, 181, 183, 193, 213, 222, 226, 237, 245, 287, 289, 293, 310, 327, 329, 336, 346, 370, 374, 395, 410, 427, 441, 501, 504, 504, 526, 555, 556, 568, 572, 595, 603, 625, 628, 763, 770, 933, 945, 1016, 1017, 1046, 1048, 1068, 1075, 1094, 1114, 1117, 1158, 1186, 1223], "ζ = 1/4*": [35, 39, 58, 79, 92, 98, 111, 122, 137, 145, 150, 162, 173, 180, 185, 194, 210, 227, 229, 243, 257, 283, 291, 293, 304, 317, 331, 335, 350, 369, 373, 390, 408, 429, 439, 497, 503, 506, 521, 549, 558, 568, 573, 589, 603, 627, 638, 763, 769, 935, 943, 1017, 1018, 1046, 1052, 1068, 1077, 1091, 1111, 1118, 1159, 1188, 1221], "ζ = 1/2": [44, 65, 73, 82, 92, 102, 128, 132, 142, 153, 157, 168, 168, 176, 180, 202, 203, 224, 230, 260, 278, 283, 295, 295, 308, 314, 314, 336, 352, 367, 374, 383, 400, 430, 435, 498, 499, 511, 514, 544, 562, 568, 573, 588, 602, 629, 643, 764, 769, 939, 940, 1018, 1019, 1049, 1057, 1066, 1075, 1092, 1107, 1117, 1161, 1191, 1219]}, "(0, 0, ζ)": {"ζ = 0": [0, 0, 0, 59, 86, 92, 96, 114, 133, 145, 146, 159, 166, 181, 183, 193, 213, 222, 225, 234, 245, 287, 292, 293, 314, 329, 336, 338, 348, 374, 374, 395, 408, 428, 441, 499, 504, 509, 526, 552, 555, 568, 573, 581, 595, 623, 628, 769, 770, 933, 946, 1016, 1017, 1043, 1048, 1068, 1068, 1086, 1094, 1117, 1158, 1176, 1271], "ζ = 1/4*": [28, 32, 50, 67, 83, 91, 96, 105, 132, 143, 148, 157, 160, 180, 188, 197, 209, 223, 223, 230, 244, 288, 294, 299, 316, 326, 334, 341, 352, 371, 377, 391, 398, 429, 440, 499, 504, 508, 521, 550, 555, 575, 580, 584, 593, 621, 626, 768, 773, 935, 945, 1016, 1017, 1044, 1048, 1065, 1073, 1084, 1091, 1120, 1149, 1183, 1271], "ζ = 1/2": [38, 51, 65, 75, 85, 90, 98, 104, 126, 135, 142, 159, 166, 172, 182, 207, 207, 223, 224, 231, 242, 290, 296, 304, 315, 321, 342, 344, 357, 366, 372, 388, 390, 430, 439, 502, 502, 508, 515, 548, 555, 579, 585, 590, 590, 619, 624, 767, 774, 940, 941, 1015, 1017, 1046, 1046, 1065, 1077, 1080, 1088, 1124, 1142, 1187, 1271]}}, "density_of_states": {"bin_width_cm-1": 100, "percent_of_modes": [8, 17, 13, 14, 5, 14, 3, 3, 0, 3, 11, 5, 2]}, "mean_frequency_cm-1": 499, "mean_frequency_by_element_cm-1": {"Ba": 75, "Sc": 293, "P": 646, "O": 517}, "debye_temperature_of_the_mean_frequency_K": 958, "widest_gap_cm-1": 150, "branch_groups": [{"branches": 35, "range_cm-1": [0, 447], "kinetic_energy_percent": {"O": 64, "Sc": 16, "P": 11}}, {"branches": 4, "range_cm-1": [488, 526], "kinetic_energy_percent": {"O": 76, "P": 20}}, {"branches": 8, "range_cm-1": [538, 644], "kinetic_energy_percent": {"O": 71, "P": 25}}, {"branches": 2, "range_cm-1": [761, 781], "kinetic_energy_percent": {"O": 51, "P": 48}}, {"branches": 2, "range_cm-1": [931, 993], "kinetic_energy_percent": {"O": 76, "P": 24}}, {"branches": 2, "range_cm-1": [1012, 1024], "kinetic_energy_percent": {"O": 94}}, {"branches": 10, "range_cm-1": [1041, 1271], "kinetic_energy_percent": {"O": 63, "P": 36}}], "zero_point_energy_meV_per_atom": 92.8, "vibrational_free_energy_meV_per_atom": {"50 K": 93, "100 K": 91, "200 K": 83, "298 K": 69, "600 K": -6, "1000 K": -156}, "vibrational_entropy_J_per_K_mol_atoms": {"50 K": 1.4, "100 K": 4.5, "200 K": 11.1, "298 K": 16.8, "600 K": 30.0, "1000 K": 41.5}, "isochoric_heat_capacity_J_per_K_mol_atoms": {"50 K": 2.7, "100 K": 6.7, "200 K": 12.5, "298 K": 16.1, "600 K": 21.4, "1000 K": 23.5}, "isochoric_specific_heat_at_298_K_J_per_g_K": 0.587, "mean_on_site_force_constant_N_per_m": {"Ba": 63, "Sc": 278, "P": 1028, "O": 363}, "rms_displacement_along_one_axis_at_298_K_Å": {"Ba": 0.121, "Sc": 0.075, "P": 0.076, "O": 0.099}, "rms_displacement_along_one_axis_at_0_K_Å": {"Ba": 0.044, "Sc": 0.041, "P": 0.041, "O": 0.059}, "rms_displacement_by_axis_at_298_K_Å": {"Ba": {"a": 0.136, "b": 0.106, "c": 0.137}, "Sc": {"a": 0.074, "b": 0.069, "c": 0.079}, "P": {"a": 0.08, "b": 0.076, "c": 0.075}, "O": {"a": 0.102, "b": 0.1, "c": 0.097}}}, "structure": {"cell": {"a": 6.342, "b": 6.43, "c": 8.031, "alpha": 95.88, "beta": 100.57, "gamma": 107.18}, "sites": [["Ba", "1a", 0, 0, 0], ["Sc", "2i", 0.3784, 0.6961, 0.2279], ["P", "2i", 0.1865, 0.4703, 0.8099], ["P", "2i", 0.4734, 0.2476, 0.3324], ["O", "2i", 0.0573, 0.6689, 0.2638], ["O", "2i", 0.2161, 0.6459, 0.9625], ["O", "2i", 0.2732, 0.5992, 0.6623], ["O", "2i", 0.3094, 0.3569, 0.244], ["O", "2i", 0.326, 0.3168, 0.851], ["O", "2i", 0.4287, 0.0276, 0.2184], ["O", "2i", 0.4661, 0.2311, 0.5163]], "relaxed_in": "r²SCAN", "starting_structure": "a guess, made by putting other elements into another crystal's structure, and relaxing or resizing it with learned potentials"}, "ground_state": {"method": "r²SCAN", "program": "dft", "energy_above_hull_meV_per_atom": 0, "magnetic_order": "none"}, "notes_on_the_results": {"notes": ["The zone's boundary is listed only where a wave doubles the cell. The softest mode there has 62% of its kinetic energy on Ba, 20% on O and 10% on P, and moves the atoms mostly along a. Ba moves furthest."]}, "run_times": {"this_property": ["r²SCAN single point, 298 runs: from 6 s (21 atoms, 48 k-points) to 30 s (42 atoms, 24 k-points) on 16 vCPUs, summing to 90 min.", "r²SCAN DFPT permittivity and Born charges with their ground state (21 atoms, 36 k-points, further k-points of its own for the field's response): 17 s on 16 vCPUs (AMD EPYC).", "phonopy, phonon spectrum and thermal properties from given force constants (21 atoms): 10 s on 4 vCPUs (AMD EPYC).", "phonopy, phonon density of states from given force constants (21 atoms): 5 s on 4 vCPUs (AMD EPYC).", "phonopy, phonon dispersion from given force constants (21 atoms): 3 s on 4 vCPUs (AMD EPYC).", "Together these used 24 vCPU-hours."]}}